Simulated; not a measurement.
{"formula": "CaCrH5", "space_group": "Pnma", "property": "orbital make-up of the electronic states", "method": {"name": "r²SCAN, with Löwdin's projections of the states", "program": "our DFT code", "known_error": "In our tests on 61 crystals, our DFT code and VASP agreed within 0.05 eV on a centre and 1 point on a share nine times in ten, but another choice of orbitals often changes a share by 10 to 60% of itself, and typically moves a centre by 0.1 eV, or by 0.3 for an early metal's d and 0.7 for a metal's p."}, "notes": ["Our DFT code projects the states on free atoms' orbitals, made orthogonal by Löwdin's method, and our own script averages over energy, so counts and shares are approximate.", "A shell's centre is the mean energy of the middle 80% of its filled states, over all its element's atoms, and its marks are the means around their 10% and 90% points. Its count includes its share of the bonds, so a formally empty shell has one too.", "Energies are from the valence-band top, and states are counted down to −12 eV, or −17 for Cr 3d. A shell may have gaps between its marks, so its centre is a mean and needn't be a level. Weight in a distant band can pull a mark far out, and the centre too.", "The shares of the highest filled and the lowest empty state are means over any states that are degenerate with them. Those within 0.3 eV can differ, since a flatter band nearby can outweigh that state.", "The rest of the states lies in shells that aren't named, such as most elements' outer s, or in no orbital, as between the atoms. Most metals' empty p shells aren't projected on, so their neighbours' counts and shares take in part of that weight.", "The empty d shell of Ca is projected on for the shares, and not for the counts.", "The d shell of Ca is wide enough to take in part of the neighbours' states, so its weight in the filled states can be too high.", "The remaining notes are on the crystal's structure and ground state.", "r²SCAN can choose the wrong magnetic order, or give one to a crystal that really has none."], "caution": "The crystal's structure or ground state is in some doubt; see the notes after the results.", "structure": {"cell": {"a": 4.446, "b": 4.719, "c": 11.822}, "sites": [["Ca", "4c", 0.2366, 0.25, 0.0985], ["Cr", "4c", 0.221, 0.25, 0.8281], ["H", "4c", 0.4118, 0.25, 0.5924], ["H", "8d", 0.0004, 0.5201, 0.2523], ["H", "8d", 0.1928, 0.4988, 0.4258]], "relaxed_in": "r²SCAN", "starting_structure": "a guess, made by putting other elements into another crystal's structure, and relaxing or resizing it with learned potentials"}, "values": {"filled_shells": {"Cr 3d": {"electrons_per_atom": 5.0, "centre_eV": -3.11, "lower_mark_eV": -5.3, "upper_mark_eV": -1.4}, "H 1s": {"electrons_per_atom": 1.4, "centre_eV": -4.86, "lower_mark_eV": -7.3, "upper_mark_eV": -3.1}}, "shares_within_0.3_eV_of_the_valence_band_top_percent": {"Cr 3d": 55, "H 1s": 25, "Ca 3d": 16, "the rest": 5}, "shares_within_0.3_eV_of_the_conduction_band_bottom_percent": {"Cr 3d": 77, "Ca 3d": 14, "H 1s": 4, "the rest": 6}, "shares_of_the_highest_filled_state_percent": {"Cr 3d": 55, "H 1s": 26, "Ca 3d": 15, "the rest": 5}, "shares_of_the_lowest_empty_state_percent": {"Cr 3d": 77, "Ca 3d": 13, "H 1s": 4, "the rest": 6}}, "ground_state": {"method": "r²SCAN", "program": "our DFT code", "energy_above_hull_meV_per_atom": 0, "magnetic_order": "antiferromagnetic"}, "notes_on_the_results": {"notes": ["The remaining notes are on the crystal's structure and ground state.", "Calculated moments can open a gap as narrow as this crystal's in one that is really a metal, as r²SCAN's do in TaSe₂, though a real gap may also be wider."]}, "run_times": {"this_property": ["Our DFT code, r²SCAN single point with density of states, 2 runs (56 atoms, 63 k-points, 390-point k-mesh for the density of states, spin-polarised): 60 s each on 16 vCPUs (AMD EPYC).", "Of these, the runs added for the analysis of the shells (methods run: r²SCAN) used 16 vCPU-minutes.", "Of these, the runs added for the analysis of the band edges (methods run: r²SCAN) used 16 vCPU-minutes.", "A calculation may also rest on runs that weren't added for it."]}}